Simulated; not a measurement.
{"reaction": "TiI4 + BH3 → TiHI3 + BH2I", "what": "Exchange of ligands in the gas: I on Ti changes places with H on the B of BH3.", "about": "One reaction of two uncharged molecules in the gas. The first is a precursor for atomic layer or chemical vapour deposition, a fragment of one or the product of its earlier exchanges, and the other a co-reactant, etchant, by-product or radical that it may meet. Such reactions run where doses overlap, and are only analogues of those on a surface. The reaction was listed by rule, so the same pair may react faster in another way, and its molecules may never have been made. Each is taken as a monomer, though some, such as BH3 and many of Al's, dimerise. Formulas show which atoms are joined, and no multiple bonds.", "method": {"program": "PySCF 2.15.1, in Gaussian basis sets with density fitting. Elements beyond Kr have scalar-relativistic core potentials, and lighter ones no relativity.", "search": "The learned potential OrbMol-v2 searched each molecule's shapes, conformers and spins. It sought the path from random guesses with the bonds half made, and by drawing the free molecules together, and followed each saddle down on both sides. Isomers of one complex are taken to interconvert freely.", "structures": "The lowest few forms of each molecule and the lowest path's saddles were relaxed in ωB97X-D3(BJ), in def2-TZVP with def2-SVP on C and H. So were that path's intermediates, and the reactants' complex and the deepest one where the potential binds them by over 34 kJ/mol, in one whole spin. That functional also gave the harmonic vibrations (by finite differences), the dipoles, the Mayer bond orders and the Hirshfeld charges, whose free atoms are spherical, spin-restricted Hartree–Fock ones.", "energies": "Single points on those structures in def2-TZVPD, with no counterpoise correction. ωB97M-V is the main method, and each molecule has the spin that is lowest in it. Open shells are unrestricted, and so is a singlet saddle, pair's complex or molecule with a partly filled d shell, where ωB97X-D3(BJ) finds that lower. Those states were tested for stability only in that functional, from which the others start. The d⁰ molecules of Cr, Ru and Os were tested too, unless a doubt says otherwise, but are taken as open shells only where all four functionals prefer that by 8 kJ/mol or more, since exact exchange favours it. Other singlet molecules are restricted and untested. r²SCAN has no exact exchange, and usually puts barriers too low. Spin–orbit coupling is left out, but for the levels of free O, OH and halogen atoms, which are from separate first-order PBE0 runs in our DFT code.", "CCSD(T)": "On restricted Hartree–Fock orbitals with a frozen core, in def2-TZVPP, plus MP2's change on going to def2-QZVPP. It isn't extrapolated to a complete basis. Transition metals' outer s and p shells, and the d shells of Ga to Br and In to I, are correlated in these valence bases with no counterpoise correction, which overbinds their saddles and complexes (by up to 26 kJ/mol, or 39%, in a few tests in MP2).", "thermal_terms": "Ideal gases at 1 bar, of rigid rotors with unscaled harmonic vibrations, each in one conformer. The entropy of modes under about 100 cm⁻¹ is damped by Grimme's formula. All the methods share these terms.", "rates": "Transition-state theory from the free reactants over each saddle, with Eckart's tunnelling. That is in series with their meeting, as hard spheres 5 Å across, and with the products' parting, by detailed balance with such a meeting (or for a single product, with its falling apart at kT/h). They're forward rates, in the limit of high pressure, with any complex in a steady state. An error of 10 kJ/mol changes one eightfold at 300 °C. The shared entropies' error can be tenfold too, and isn't in the spread."}, "known_errors": ["Against measurements on small molecules, ωB97M-V missed three of our five marks. Its reaction enthalpies are off by 7 kJ/mol on average (8%) in 27 cases with no transition metal, which passed, and by 20 (24%) in 14 with one, which missed. Its 16 rates of abstraction are off threefold on average, which passed. Its 12 other rates are off twentyfold, and their changes between like cases by 106%, which missed. The worst are its only two of transition metals: Ti(NMe2)4 with NH3 is ten million times too slow, for no known reason, and Fe(CO)4 with H2, which changes spin, 20,000 times too fast. Its 20 activation energies are off by 7 kJ/mol (42%), which missed. In that order CCSD(T), which lacks that Ti case, is off by 6%, 16%, elevenfold, eightfold and 21%. Four more cases have no calculated rate. Nearly all the rates are of silanes and germanes, and none is of Mo, W, Ru, Rh or Ir, nor of an exchange between centres, a silylation, an addition to an oxo or a transfer of O.", "In 47 random cases with a rate, most of them small, a separate search from other random starts gave one over ten times higher in 1 (2%), by 300,000 times, and over ten times lower in 2.", "DFT refines only the potential's lowest saddle for a stage, unless that fails. "], "molecules": {"TiI4": {"spin": "singlet", "reacting_bonds": ["Ti–I 2.49 Å, order 1.33"], "dipole_D": 0.0, "symmetry_number": 12}, "BH3": {"spin": "singlet", "reacting_bonds": ["B–H 1.20 Å, order 0.98"], "charges_e": ["B +0.18"], "dipole_D": 0.0, "symmetry_number": 6}, "TiHI3": {"spin": "singlet", "reacting_bonds": ["Ti–H 1.65 Å, order 0.97"], "dipole_D": 0.35, "symmetry_number": 3}, "BH2I": {"spin": "singlet", "reacting_bonds": ["B–I 2.10 Å, order 1.36"], "charges_e": ["B +0.12"], "dipole_D": 0.52, "symmetry_number": 2}}, "reaction_enthalpy_at_298_K_kJ_mol": {"ωB97M-V": 83.3, "PBE0-D3(BJ)": 97.1, "r²SCAN-D4": 102.9, "CCSD(T)": 104.5, "range": "21.2 kJ/mol, 22% of their mean size", "signs": "agree"}, "of_which_zero_point_kJ_mol": -1.5, "reaction_entropy_at_298_K_J_mol_K": 40.7, "ωB97M-V_reaction_free_energy_at_1_bar_kJ_mol": {"100 °C": 67.5, "200 °C": 62.6, "300 °C": 57.4, "400 °C": 52.2}, "paths": [{"whole_spin": "singlet", "tries": 64, "path": "The lowest found. A lower one may exist.", "stages": [{"no_barrier": "On the potential the free reactants can fall together into an intermediate with both the old and the new bonds with no barrier. ωB97X-D3(BJ) single points at 17 places on that approach, from +3 to -62 kJ/mol over those molecules in their lowest spins, show none over 4 kJ/mol, though one between two of them wouldn't show, and that functional and basis tend to bind more than ωB97M-V does."}, {"no_barrier": "On the potential the free products can fall together into an intermediate with both the old and the new bonds with no barrier. ωB97X-D3(BJ) single points at 24 places on that approach, from +1 to -207 kJ/mol over those molecules in their lowest spins, show none over 4 kJ/mol, though one between two of them wouldn't show, and that functional and basis tend to bind more than ωB97M-V does."}], "lowest_complexes_found": [{"what": "an intermediate with both the old and the new bonds", "enthalpy_over_the_free_reactants_at_298_K_kJ_mol": {"ωB97M-V": -69.1, "PBE0-D3(BJ)": -88.9, "r²SCAN-D4": -73.2, "range": "19.8 kJ/mol, 26% of their mean size", "signs": "agree"}, "entropy_at_298_K_J_mol_K": -138.5, "parting": ["Ti–I 2.79 Å, order 0.59", "B–H 1.25 Å, order 0.69"], "forming": ["Ti–H 1.95 Å, order 0.26", "B–I 2.24 Å, order 0.84"], "other_bonds_between_the_two": ["Ti–B 2.23 Å, order 0.51", "Ti–H 1.95 Å, order 0.26"], "charge_on_the_first_reactants_atoms_e": 0.12}]}], "rates": {"no_saddle": "The methods enter only by the reaction's free energy, so their agreement says nothing of the rate's error.", "°C": [100, 200, 300, 400], "log10_rate_constant_cm3_per_molecule_and_s": {"ωB97M-V": [-19.1, -16.5, -14.8, -13.6], "PBE0-D3(BJ)": [-21.1, -18.1, -16.1, -14.7], "r²SCAN-D4": [-21.9, -18.7, -16.6, -15.1], "CCSD(T)": [-22.1, -18.9, -16.7, -15.2], "range": [3.0, 2.4, 1.9, 1.6]}, "ωB97M-V_log10_chance_per_collision": [-9.9, -7.4, -5.7, -4.5], "ωB97M-V_limited_at_300_°C_by": "the products' parting, so this is only a ceiling, and the need to line up can make the real rate far lower"}, "notes_on_the_results": {"doubts": ["TiI4 didn't converge in PW6B95-D3(BJ)."]}, "run_times": ["search over shapes, conformers and spins, with the learned potential OrbMol-v2, 4 runs (4 to 5 atoms): 11 to 17 s each on 4 vCPUs (AMD EPYC).", "ωB97X-D3(BJ) relaxations and vibrations, and single points in four functionals, in PySCF, 2 runs (5 atoms): 229 to 1,523 s each on 8 vCPUs (AMD EPYC, Intel Xeon).", "ωB97X-D3(BJ) relaxations and vibrations, and single points in four functionals, in PySCF, 2 runs (4 atoms): 14 to 46 s each on 4 vCPUs (AMD EPYC).", "search for a reaction's path, with the learned potential OrbMol-v2 (9 atoms): 144 s on 16 vCPUs (AMD EPYC).", "ωB97X-D3(BJ) single points along a path, in PySCF, 2 runs (9 atoms): 431 to 561 s each on 8 vCPUs (AMD EPYC, Intel Xeon).", "ωB97X-D3(BJ) relaxation of a complex, its vibrations, and single points in four functionals, in PySCF (9 atoms): 1,569 s on 8 vCPUs (AMD EPYC).", "CCSD(T) in a triple-zeta basis, and MP2 in that and a quadruple-zeta one, in PySCF, 2 runs (5 atoms): 695 to 2,501 s each on 16 vCPUs (AMD EPYC, Intel Xeon).", "CCSD(T) in a triple-zeta basis, and MP2 in that and a quadruple-zeta one, in PySCF, 2 runs (4 atoms): 5 to 20 s each on 4 vCPUs (AMD EPYC)."]}